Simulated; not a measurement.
{"material": "R-3m PtCoO₂(0001) on Pbam Bi₂Al₄O₉(010)", "family": "metals on semiconductors and insulators", "design": {"substrate": "Bi2Al4O9", "film": "PtCoO2", "fit": 1}, "method": "One abrupt interface between two stoichiometric slabs in vacuum, at 0 K, with the film strained to the substrate. Indices are on the axes of each space group's standard setting. Each crystal was relaxed beforehand in r²SCAN+rVV10 in VASP. The learned potential PET-MAD ranked its faces and endings, and with D3 chose the arrangement, and but for magnetic metals and some other magnets set the film's thinning and inner displacements and each slab's far face, which DFT holds as they are. r²SCAN+rVV10 in our DFT code (PAW, 480 eV, dipole correction) relaxed up to 6 Å on each side of the interface, and the same atoms of each slab alone, for up to three pairs of endings. The values are those of the pair with the highest work of separation less the cost of its two cuts, which is the potential's less what the bare slabs gain in DFT. Band edges are those of the unstrained bulk crystals in HSE06, plus any spin–orbit shift from r²SCAN in VASP, lined up by the atoms' potentials in each slab's middle, and followed to the interface along any field there.", "check_against_measurements": {"summary": "The barriers were compared with published measurements on 249 pairs, whatever face was measured and with a pair's two barriers related by its measured gap, and were 0.45 eV off for electrons and 0.53 for holes (root mean square), with the largest misses on wide gaps. Their differences between two substrates under one metal beat predicting none, though for electrons only narrowly without the gaps of over 5 eV, but those between two metals on one substrate didn't: they were 0.44 eV off against 0.38, though 70% of those measured at 0.2 eV or more had the right sign. The works were compared with those of 62 pairs, mostly from liquid drops on ceramics or glass and then raised by 28% (the median by which the solid metals' calculated surface energies exceed their liquids' measured surface tensions), and were 0.76 J/m² too high on average, most of all on nitrides, SiC and diamond, and their differences were worse than predicting none (1.04 against 0.54 J/m²). The dipole is unchecked. Where two metals' barriers were calculated to differ by 0.65 eV or more, the measured difference was typically a third of that, so a ranking of metals is the calculation's, and may not hold in real contacts. The 25 electron barriers that were calculated at 0.6 eV or less, with 1.5 eV or more for holes, were 0.5 eV too low on average. About a fifth of the library was added after this comparison: most of its magnets, ordered alloys and semimetals, every crystal of over 24 atoms, and those with Pr, Nd or a noble gas. Eleven electron barriers with those metals, seven of them Cr's, were then 0.77 eV off, or 0.43 without Cr on BN, which was 2.2 eV too low. Three more were stopped unfinished.", "properties": {"electron barrier": {"bar": "missed, with an error in a change of substrate of 0.63 eV, against a bar of 0.40 and 1.31 for predicting no change", "least_change_taken_as_resolved": "0.65 eV"}, "hole barrier": {"bar": "missed, with an error in a change of substrate of 0.80 eV, against a bar of 0.40 and 1.71 for predicting no change", "least_change_taken_as_resolved": "0.8 eV"}}, "failed": {"a barrier's change between two metals on one substrate": "an error of 0.44 eV, against a bar of 0.40 and 0.38 for predicting no change", "work of separation": "an error in a change of 1.04 J/m², against a bar of 0.45 and 0.54 for predicting no change"}}, "known_limit": "Against measurements of liquid metals on crystals with a gap, this method's works of separation did worse than predicting no change. They are those of ideal, clean faces, and can be many times the measured ones, above all on diamond, SiC and nitrides.", "warnings": ["Only those faces of Bi₂Al₄O₉ that have small cells were tried, so it may have one of lower energy.", "Nothing tests how far the two crystals would react in time, or whether this interface could be grown. Other faces, endings or oxygen contents can give very different values."], "caution": "Some of these results are doubtful; see the notes after them.", "substrate": {"formula": "Bi2Al4O9", "space_group": "Pbam", "lattice_lengths_A": [7.695, 8.102, 5.677], "face": "(010)", "cells_in_the_ending": 1, "outer_planes_before_relaxing": "Bi, O₂ at 0.3 Å, Al at 1.4 Å, O₂ at 2.1 Å", "on_the_relaxed_bare_face": "each element's outermost atom lies at a depth of 0.0 Å for Bi, 0.3 Å for O and 1.5 Å for Al", "hse06_gap_eV": 3.86, "r2scan_rvv10_gap_without_spin_orbit_coupling_eV": 3.17, "spin_orbit_coupling_included": true, "bare_ionisation_energy_eV": 6.43, "bare_electron_affinity_eV": 2.57}, "film": {"formula": "PtCoO2", "space_group": "R-3m", "lattice_lengths_A": [2.815, 2.815, 17.819], "face": "(0001)", "cells_in_the_ending": 1, "outer_planes_before_relaxing": "Pt, O at 2.0 Å, Co at 3.0 Å", "on_the_relaxed_bare_face": "each element's outermost atom lies at a depth of 0.0 Å for Pt, 2.1 Å for O and 3.1 Å for Co", "note": "The lattice lengths are the unstrained crystal's, and the bare levels the strained film's.", "bare_work_function_eV": 5.44}, "fit": "20 cells of PtCoO₂(0001) on 3 of Bi₂Al₄O₉(010), with [01-10] along [101], in 131.1 Å² and 385 atoms; the film is strained by −0.3% and −4.2% in the plane and +1.1% along its normal", "values": {"electron_barrier_eV": 1.53, "hole_barrier_eV": 2.33, "work_of_separation_J_per_m2": 1.29, "shortest_distance_across_A": 2.01, "interface_dipole_eV": 1.34}, "standard_errors": {}, "definitions": {"electron_barrier_eV": "The substrate's conduction edge less the Fermi level.", "hole_barrier_eV": "The Fermi level less the substrate's valence edge.", "work_of_separation_J_per_m2": "The energy to part the interface into two relaxed slabs, with the film still strained.", "shortest_distance_across_A": "The shortest distance between an atom of the substrate and one of the film.", "interface_dipole_eV": "How far joining raises the film's levels against the substrate's, from where a common vacuum level puts them."}, "search": ["the learned potential PET-MAD, with D3's dispersion, relaxed 32 placings of 2 pairs of endings, and has a work of separation of 1.09 J/m² for this one", "Bi₂Al₄O₉ ends, before relaxing and in one cell of its face, in Bi, O₂ at 0.3 Å, Al at 1.4 Å, O₂ at 2.1 Å", "PtCoO₂ ends, before relaxing and in one cell of its face, in Pt, O at 2.0 Å, Co at 3.0 Å"], "other_endings": ["in the same DFT with PtCoO₂ ending in O, Co at 1.0 Å, O at 1.9 Å, which ranks 0.92 J/m² behind: electron barrier 2.91 eV, hole barrier 0.95 eV, dipole +2.45 eV and work of separation 0.46 J/m², with a bare work function of 7.93 eV for PtCoO₂ and O–Bi nearest across (its joined cell's furthest atom, of O, moved 1.03 Å)"], "bonding": "shortest distance across 2.01 Å (Pt–O, the film's atom first); contacts within 1.17 times their covalent radii and 0.7 Å of both atoms' shortest: Pt–O 3.8 per nm² at 2.01–2.10 Å, Pt–Bi 4.6 per nm² at 2.55–2.70 Å", "structure": {"cell_A": [[5.677, 7.695, 0.0], [-11.353, 7.695, 0.0], [0.0, 0.0, 48.0]], "symbols": "Bi O O Al O O Al Al O O O Al Bi O O O O Bi Al O O Al Al O O O Al Bi O O O O Bi Al O O Al Al O O O Al Bi O O O O Bi Al O O Al Al O O O Al Bi O O O O Bi Al O O Al Al O O O Al O O Bi Bi O O Al O O Al Al O O O Al Bi O O O O Bi Al O O Al Al O O O Al Bi O O O O Bi Al O O Al Al O O O Al Bi O O O O Bi Al O O Al Al O O O Al Bi O O O O Bi Al O O Al Al O O O Al O O Bi Bi O O Al O O Al Al O O O Al Bi O O O O Bi Al O O Al Al O O O Al Bi O O O O Bi Al O O Al Al O O O Al Bi O O O O Bi Al O O Al Al O O O Al Bi O O O O Bi Al O O Al Al O O O Al O O Bi O Co O Pt O Co O Pt O Co O Pt O Co O Pt O Co O Pt O Co O Pt O Co O Pt O Co O Pt O Co O Pt O Co O Pt O Co O Pt O Co O Pt O Co O Pt O Co O Pt O Co O Pt O Co O Pt O Co O Pt O Co O Pt O Co O Pt O Co O Pt O Co O Pt O Co O Pt O Co O Pt O Co O Pt O Co O Pt O Co O Pt O Co O Pt O Co O Pt O Co O Pt O Co O Pt O Co O Pt O Co O Pt O Co O Pt O Co O Pt O Co O Pt O Co O Pt O Co O Pt O Co O Pt O Co O Pt O Co O Pt", "substrate_atoms": 225, "positions_from_the_learned_potential_A": [[-5.78, 9.65, 7.3], [-4.01, 10.55, 7.54], [-1.24, 10.87, 8.47], [-2.86, 10.31, 8.83], [-2.79, 8.52, 9.12], [-5.61, 8.43, 9.05], [-1.41, 7.64, 9.99], [-4.19, 7.62, 9.98], [-3.33, 11.14, 10.3], [-5.65, 14.23, 10.44], [-8.49, 6.43, 10.36], [-2.91, 12.57, 11.2], [-5.55, 10.38, 11.19], [-4.23, 8.62, 11.54], [-1.41, 8.63, 11.53], [-1.45, 12.48, 12.23], [-4.29, 12.55, 12.32], [-5.74, 14.11, 12.59], [-2.81, 8.85, 12.61], [-2.85, 10.48, 13.24], [-5.68, 10.44, 13.37], [-4.2, 11.54, 13.93], [-1.48, 11.54, 13.93], [-2.84, 7.7, 13.93], [-5.68, 12.64, 14.48], [-2.84, 12.6, 14.63], [-8.51, 6.55, 15.24], [-5.68, 8.98, 15.26], [-4.26, 10.57, 15.6], [-1.42, 10.57, 15.6], [-7.1, 6.72, 16.31], [-4.26, 14.42, 16.31], [-5.68, 12.83, 16.64], [-2.84, 10.4, 16.66], [-2.84, 8.75, 17.27], [-5.68, 8.8, 17.42], [-1.48, 7.7, 17.98], [-4.2, 7.7, 17.98], [-2.84, 11.54, 17.98], [-5.68, 14.29, 18.53], [-8.51, 6.64, 18.68], [-2.84, 12.69, 19.29], [-5.68, 10.26, 19.32], [-4.26, 8.67, 19.65], [-1.42, 8.67, 19.65], [-7.1, 4.82, 20.36], [-4.26, 12.52, 20.36], [-5.68, 14.11, 20.69], [-2.84, 8.84, 20.72], [-2.84, 10.49, 21.32], [-5.68, 10.44, 21.47], [-4.2, 11.54, 22.03], [-1.48, 11.54, 22.03], [-2.84, 7.7, 22.03], [-5.68, 12.63, 22.6], [-2.84, 12.59, 22.72], [-8.5, 6.53, 23.3], [-5.67, 9.01, 23.44], [-4.24, 10.6, 23.76], [-1.44, 10.59, 23.75], [-7.14, 6.73, 24.43], [-4.26, 14.42, 24.33], [-5.7, 12.71, 24.75], [-2.84, 10.48, 24.89], [-2.84, 8.84, 25.59], [-5.68, 8.81, 25.6], [-1.43, 7.67, 25.98], [-4.24, 7.66, 25.97], [-2.84, 11.76, 26.07], [-5.7, 14.35, 26.55], [-8.64, 6.78, 26.88], [-2.98, 12.75, 27.48], [-7.4, 5.05, 28.72], [-4.38, 12.45, 28.58], [-5.4, 14.45, 28.66], [-0.1, 1.95, 7.3], [1.67, 2.85, 7.54], [-6.92, 10.87, 8.47], [-8.54, 10.31, 8.83], [-8.47, 8.52, 9.12], [0.07, 0.73, 9.05], [-7.09, 7.64, 9.99], [-9.86, 7.62, 9.98], [2.35, 3.44, 10.3], [0.03, 6.53, 10.44], [2.86, 6.43, 10.36], [2.77, 4.88, 11.2], [0.13, 2.69, 11.19], [-9.91, 8.62, 11.54], [-7.08, 8.63, 11.53], [-7.12, 12.48, 12.23], [1.39, 4.86, 12.32], [-0.06, 6.42, 12.59], [-8.49, 8.85, 12.61], [-8.52, 10.48, 13.24], [-0.0, 2.75, 13.37], [1.48, 3.85, 13.93], [-7.15, 11.54, 13.93], [-8.51, 7.7, 13.93], [0.0, 4.95, 14.48], [2.84, 4.91, 14.63], [2.84, 6.55, 15.24], [0.0, 1.28, 15.26], [1.42, 2.87, 15.6], [-7.1, 10.57, 15.6], [4.26, 6.72, 16.31], [1.42, 6.72, 16.31], [0.0, 5.13, 16.64], [-8.51, 10.4, 16.66], [-8.51, 8.75, 17.27], [0.0, 1.1, 17.42], [-7.15, 7.7, 17.98], [-9.88, 7.7, 17.98], [2.84, 3.85, 17.98], [0.0, 6.59, 18.53], [2.84, 6.64, 18.68], [2.84, 4.99, 19.29], [0.0, 2.56, 19.32], [-9.93, 8.67, 19.65], [-7.1, 8.67, 19.65], [-7.1, 12.52, 20.36], [1.42, 4.82, 20.36], [-0.0, 6.41, 20.69], [-8.51, 8.84, 20.72], [-8.51, 10.49, 21.32], [-0.0, 2.75, 21.47], [1.48, 3.85, 22.03], [-7.15, 11.54, 22.03], [-8.51, 7.7, 22.03], [-0.0, 4.93, 22.58], [2.83, 4.9, 22.74], [2.84, 6.55, 23.31], [0.01, 1.37, 23.43], [1.47, 2.92, 23.79], [-7.09, 10.61, 23.74], [4.25, 6.73, 24.36], [1.47, 6.8, 24.41], [0.11, 5.04, 24.73], [-8.44, 10.52, 24.91], [-8.5, 8.88, 25.6], [0.01, 1.13, 25.6], [-7.13, 7.65, 26.01], [-9.89, 7.69, 25.85], [-8.2, 11.83, 26.05], [0.05, 6.83, 26.89], [2.87, 6.85, 26.87], [3.08, 5.17, 27.48], [-7.03, 13.09, 28.74], [1.81, 4.58, 28.59], [-0.21, 5.24, 28.44], [-0.1, 9.65, 7.3], [-4.01, 2.85, 7.54], [-1.24, 3.17, 8.47], [-2.86, 2.62, 8.83], [2.89, 8.52, 9.12], [0.07, 8.43, 9.05], [4.26, 7.64, 9.99], [1.49, 7.62, 9.98], [-3.33, 3.44, 10.3], [-5.65, 6.53, 10.44], [-2.81, 6.43, 10.36], [-2.91, 4.88, 11.2], [0.13, 10.38, 11.19], [1.45, 8.62, 11.54], [4.27, 8.63, 11.53], [-1.45, 4.78, 12.23], [-4.29, 4.86, 12.32], [-5.74, 6.42, 12.59], [2.87, 8.85, 12.61], [-2.85, 2.78, 13.24], [-0.0, 10.44, 13.37], [-4.2, 3.85, 13.93], [-1.48, 3.85, 13.93], [2.84, 7.7, 13.93], [-5.68, 4.95, 14.48], [-2.84, 4.91, 14.63], [-2.84, 6.55, 15.24], [-0.0, 8.98, 15.26], [1.42, 10.57, 15.6], [-1.42, 2.87, 15.6], [-1.42, 6.72, 16.31], [-4.26, 6.72, 16.31], [-5.68, 5.13, 16.64], [-2.84, 2.7, 16.66], [2.84, 8.75, 17.27], [0.0, 8.8, 17.42], [4.2, 7.7, 17.98], [1.48, 7.7, 17.98], [-2.84, 3.85, 17.98], [-5.68, 6.59, 18.53], [-2.84, 6.64, 18.68], [-2.84, 4.99, 19.29], [-0.0, 10.26, 19.32], [1.42, 8.67, 19.65], [-1.42, 0.97, 19.65], [-1.42, 4.82, 20.36], [-4.26, 4.82, 20.36], [-5.68, 6.41, 20.69], [2.84, 8.84, 20.72], [-2.84, 2.79, 21.32], [-0.0, 10.44, 21.47], [-4.2, 3.85, 22.03], [-1.48, 3.85, 22.03], [2.84, 7.7, 22.03], [-5.67, 4.93, 22.61], [-2.85, 4.89, 22.73], [-2.84, 6.52, 23.32], [-0.06, 8.98, 23.37], [1.41, 10.48, 23.62], [-1.43, 2.96, 23.79], [-1.43, 6.64, 24.45], [-4.26, 6.73, 24.39], [-5.67, 5.03, 24.77], [-2.94, 2.78, 24.77], [2.84, 8.91, 25.58], [-0.01, 8.79, 25.55], [4.21, 7.71, 25.89], [1.45, 7.72, 26.0], [-3.52, 4.1, 25.78], [-5.69, 6.72, 26.75], [-2.83, 6.73, 26.8], [-2.66, 4.97, 26.99], [-1.03, 4.31, 26.77], [-2.73, 4.79, 28.74], [-5.27, 5.13, 28.42], [0.75, 7.26, 40.7], [-0.21, 5.99, 39.8], [-1.17, 4.72, 38.77], [-1.16, 4.72, 36.8], [-1.16, 4.72, 34.8], [0.72, 7.3, 33.83], [-0.25, 6.05, 32.86], [-0.28, 6.09, 30.85], [0.46, 4.56, 40.7], [-0.49, 3.29, 39.8], [-1.46, 2.03, 38.77], [-1.45, 2.02, 36.8], [-1.45, 2.03, 34.81], [0.43, 4.6, 33.8], [-0.53, 3.32, 32.86], [-0.51, 3.32, 30.65], [-2.09, 3.41, 40.7], [-3.05, 2.14, 39.8], [1.67, 8.57, 38.77], [1.67, 8.57, 36.8], [1.68, 8.56, 34.81], [-2.12, 3.45, 33.8], [-3.07, 2.18, 32.85], [-3.05, 2.17, 30.7], [3.3, 8.41, 40.7], [2.34, 7.14, 39.8], [1.38, 5.87, 38.77], [1.39, 5.87, 36.8], [1.4, 5.86, 34.8], [3.28, 8.45, 33.81], [2.31, 7.18, 32.85], [2.3, 7.25, 30.76], [3.02, 5.72, 40.7], [2.06, 4.45, 39.8], [1.1, 3.18, 38.77], [1.11, 3.18, 36.8], [1.12, 3.18, 34.8], [2.98, 5.75, 33.79], [2.02, 4.48, 32.76], [1.96, 4.49, 30.7], [-8.62, 10.72, 40.7], [-9.58, 9.45, 39.8], [-10.54, 8.18, 38.77], [-10.53, 8.18, 36.8], [-10.53, 8.17, 34.81], [-8.65, 10.76, 33.79], [-9.61, 9.49, 32.86], [-9.57, 9.51, 30.71], [0.18, 1.87, 40.7], [-0.78, 0.6, 39.8], [3.94, 7.03, 38.77], [3.94, 7.03, 36.8], [3.94, 7.01, 34.79], [0.15, 1.91, 33.82], [-0.81, 0.65, 32.85], [-0.79, 0.63, 30.67], [-5.78, 14.57, 40.7], [-6.74, 13.3, 39.8], [-7.7, 12.03, 38.77], [-7.69, 12.03, 36.8], [-7.68, 12.03, 34.78], [-5.81, 14.61, 33.81], [-6.79, 13.34, 32.78], [-6.92, 13.24, 30.79], [-6.07, 11.87, 40.7], [-7.02, 10.6, 39.8], [-7.98, 9.34, 38.77], [-7.98, 9.33, 36.8], [-7.96, 9.35, 34.8], [-6.09, 11.92, 33.77], [-7.05, 10.64, 32.82], [-7.02, 10.6, 30.73], [-6.35, 9.18, 40.7], [-7.31, 7.91, 39.8], [-8.27, 6.64, 38.77], [-8.26, 6.64, 36.8], [-8.26, 6.62, 34.8], [-6.37, 9.23, 33.8], [-7.33, 7.95, 32.86], [-7.25, 7.99, 30.68], [-8.9, 8.03, 40.7], [-9.86, 6.76, 39.8], [-5.15, 13.18, 38.77], [-5.14, 13.18, 36.8], [-5.13, 13.17, 34.78], [-8.92, 8.07, 33.83], [-9.88, 6.8, 32.89], [-9.69, 6.89, 30.85], [-3.51, 13.03, 40.7], [-4.47, 11.76, 39.8], [-5.43, 10.49, 38.77], [-5.42, 10.49, 36.8], [-5.41, 10.5, 34.78], [-3.54, 13.06, 33.79], [-4.5, 11.8, 32.73], [-4.45, 11.92, 30.64], [-3.8, 10.34, 40.7], [-4.75, 9.06, 39.8], [-5.71, 7.8, 38.77], [-5.71, 7.8, 36.8], [-5.7, 7.8, 34.81], [-3.82, 10.38, 33.78], [-4.78, 9.11, 32.84], [-4.76, 9.13, 30.68], [-4.08, 7.64, 40.7], [-5.04, 6.37, 39.8], [-6.0, 5.1, 38.77], [-5.99, 5.1, 36.8], [-5.98, 5.11, 34.81], [-4.11, 7.69, 33.82], [-5.06, 6.44, 32.86], [-5.05, 6.42, 30.68], [-6.63, 6.49, 40.7], [-7.59, 5.22, 39.8], [-2.88, 11.64, 38.77], [-2.87, 11.64, 36.8], [-2.87, 11.64, 34.79], [-6.66, 6.53, 33.81], [-7.61, 5.27, 32.78], [-7.55, 5.22, 30.74], [-1.24, 11.49, 40.7], [-2.2, 10.22, 39.8], [-3.16, 8.95, 38.77], [-3.15, 8.95, 36.8], [-3.15, 8.97, 34.8], [-1.26, 11.54, 33.81], [-2.22, 10.26, 32.84], [-2.21, 10.23, 30.72], [-1.53, 8.8, 40.7], [-2.48, 7.52, 39.8], [-3.44, 6.26, 38.77], [-3.44, 6.26, 36.8], [-3.43, 6.26, 34.81], [-1.55, 8.84, 33.81], [-2.52, 7.57, 32.85], [-2.55, 7.61, 30.72], [-1.81, 6.1, 40.7], [-2.76, 4.83, 39.8], [-3.73, 3.56, 38.77], [-3.72, 3.56, 36.8], [-3.71, 3.57, 34.81], [-1.85, 6.14, 33.82], [-2.8, 4.88, 32.78], [-2.8, 4.86, 30.74], [-4.36, 4.95, 40.7], [-5.32, 3.68, 39.8], [-0.6, 10.11, 38.77], [-0.6, 10.1, 36.8], [-0.59, 10.11, 34.81], [-4.39, 5.0, 33.81], [-5.34, 3.72, 32.88], [-5.32, 3.66, 30.72], [1.03, 9.95, 40.7], [0.07, 8.68, 39.8], [-0.89, 7.41, 38.77], [-0.88, 7.41, 36.8], [-0.88, 7.41, 34.81], [1.01, 9.99, 33.82], [0.05, 8.72, 32.86], [0.05, 8.75, 30.69]], "relaxed_positions_A": [[-5.78, 9.65, 7.3], [-4.01, 10.55, 7.54], [-1.24, 10.87, 8.47], [-2.86, 10.31, 8.83], [-2.79, 8.52, 9.12], [-5.61, 8.43, 9.05], [-1.41, 7.64, 9.99], [-4.19, 7.62, 9.98], [-3.33, 11.14, 10.3], [-5.65, 14.23, 10.44], [-8.49, 6.43, 10.36], [-2.91, 12.57, 11.2], [-5.55, 10.38, 11.19], [-4.23, 8.62, 11.54], [-1.41, 8.63, 11.53], [-1.45, 12.48, 12.23], [-4.29, 12.55, 12.32], [-5.74, 14.11, 12.59], [-2.81, 8.85, 12.61], [-2.85, 10.48, 13.24], [-5.68, 10.44, 13.37], [-4.2, 11.54, 13.93], [-1.48, 11.54, 13.93], [-2.84, 7.7, 13.93], [-5.68, 12.64, 14.48], [-2.84, 12.6, 14.63], [-8.51, 6.55, 15.24], [-5.68, 8.98, 15.26], [-4.26, 10.57, 15.6], [-1.42, 10.57, 15.6], [-7.1, 6.72, 16.31], [-4.26, 14.42, 16.31], [-5.68, 12.83, 16.64], [-2.84, 10.4, 16.66], [-2.84, 8.75, 17.27], [-5.68, 8.8, 17.42], [-1.48, 7.7, 17.98], [-4.2, 7.7, 17.98], [-2.84, 11.54, 17.98], [-5.68, 14.29, 18.53], [-8.51, 6.64, 18.68], [-2.84, 12.69, 19.29], [-5.68, 10.26, 19.32], [-4.26, 8.67, 19.65], [-1.42, 8.67, 19.65], [-7.1, 4.82, 20.36], [-4.26, 12.52, 20.36], [-5.68, 14.11, 20.69], [-2.84, 8.84, 20.72], [-2.84, 10.49, 21.32], [-5.68, 10.44, 21.47], [-4.2, 11.54, 22.03], [-1.48, 11.54, 22.03], [-2.84, 7.7, 22.03], [-5.68, 12.64, 22.6], [-2.84, 12.6, 22.72], [-8.5, 6.54, 23.31], [-5.67, 9.0, 23.46], [-4.25, 10.6, 23.76], [-1.45, 10.59, 23.75], [-7.14, 6.77, 24.42], [-4.26, 14.43, 24.34], [-5.7, 12.72, 24.74], [-2.84, 10.48, 24.89], [-2.83, 8.84, 25.59], [-5.68, 8.83, 25.61], [-1.42, 7.64, 26.01], [-4.24, 7.67, 25.98], [-2.87, 11.78, 26.05], [-5.69, 14.37, 26.57], [-8.64, 6.79, 26.88], [-3.01, 12.75, 27.48], [-7.43, 5.01, 28.7], [-4.42, 12.42, 28.55], [-5.4, 14.49, 28.66], [-0.1, 1.95, 7.3], [1.67, 2.85, 7.54], [-6.92, 10.87, 8.47], [-8.54, 10.31, 8.83], [-8.47, 8.52, 9.12], [0.07, 0.73, 9.05], [-7.09, 7.64, 9.99], [-9.86, 7.62, 9.98], [2.35, 3.44, 10.3], [0.03, 6.53, 10.44], [2.86, 6.43, 10.36], [2.77, 4.88, 11.2], [0.13, 2.69, 11.19], [-9.91, 8.62, 11.54], [-7.08, 8.63, 11.53], [-7.12, 12.48, 12.23], [1.39, 4.86, 12.32], [-0.06, 6.42, 12.59], [-8.49, 8.85, 12.61], [-8.52, 10.48, 13.24], [0.0, 2.75, 13.37], [1.48, 3.85, 13.93], [-7.15, 11.54, 13.93], [-8.51, 7.7, 13.93], [0.0, 4.95, 14.48], [2.84, 4.91, 14.63], [2.84, 6.55, 15.24], [0.0, 1.28, 15.26], [1.42, 2.87, 15.6], [-7.1, 10.57, 15.6], [4.26, 6.72, 16.31], [1.42, 6.72, 16.31], [0.0, 5.13, 16.64], [-8.51, 10.4, 16.66], [-8.51, 8.75, 17.27], [0.0, 1.1, 17.42], [-7.15, 7.7, 17.98], [-9.88, 7.7, 17.98], [2.84, 3.85, 17.98], [0.0, 6.59, 18.53], [2.84, 6.64, 18.68], [2.84, 4.99, 19.29], [0.0, 2.56, 19.32], [-9.93, 8.67, 19.65], [-7.1, 8.67, 19.65], [-7.1, 12.52, 20.36], [1.42, 4.82, 20.36], [0.0, 6.41, 20.69], [-8.51, 8.84, 20.72], [-8.51, 10.49, 21.32], [0.0, 2.75, 21.47], [1.48, 3.85, 22.03], [-7.15, 11.54, 22.03], [-8.51, 7.7, 22.03], [-0.0, 4.94, 22.58], [2.83, 4.91, 22.73], [2.84, 6.56, 23.31], [-0.0, 1.38, 23.44], [1.48, 2.91, 23.77], [-7.09, 10.61, 23.74], [4.26, 6.74, 24.37], [1.47, 6.85, 24.4], [0.13, 5.09, 24.77], [-8.45, 10.53, 24.9], [-8.5, 8.89, 25.61], [0.01, 1.14, 25.6], [-7.13, 7.66, 26.02], [-9.89, 7.7, 25.85], [-8.21, 11.85, 26.03], [0.06, 6.69, 26.78], [2.88, 6.85, 26.87], [3.08, 5.18, 27.47], [-7.0, 13.09, 28.71], [1.88, 4.52, 28.6], [-0.25, 4.89, 28.47], [-0.1, 9.65, 7.3], [-4.01, 2.85, 7.54], [-1.24, 3.17, 8.47], [-2.86, 2.62, 8.83], [2.89, 8.52, 9.12], [0.07, 8.43, 9.05], [4.26, 7.64, 9.99], [1.49, 7.62, 9.98], [-3.33, 3.44, 10.3], [-5.65, 6.53, 10.44], [-2.81, 6.43, 10.36], [-2.91, 4.88, 11.2], [0.13, 10.38, 11.19], [1.45, 8.62, 11.54], [4.27, 8.63, 11.53], [-1.45, 4.78, 12.23], [-4.29, 4.86, 12.32], [-5.74, 6.42, 12.59], [2.87, 8.85, 12.61], [-2.85, 2.78, 13.24], [0.0, 10.44, 13.37], [-4.2, 3.85, 13.93], [-1.48, 3.85, 13.93], [2.84, 7.7, 13.93], [-5.68, 4.95, 14.48], [-2.84, 4.91, 14.63], [-2.84, 6.55, 15.24], [0.0, 8.98, 15.26], [1.42, 10.57, 15.6], [-1.42, 2.87, 15.6], [-1.42, 6.72, 16.31], [-4.26, 6.72, 16.31], [-5.68, 5.13, 16.64], [-2.84, 2.7, 16.66], [2.84, 8.75, 17.27], [0.0, 8.8, 17.42], [4.2, 7.7, 17.98], [1.48, 7.7, 17.98], [-2.84, 3.85, 17.98], [-5.68, 6.59, 18.53], [-2.84, 6.64, 18.68], [-2.84, 4.99, 19.29], [0.0, 10.26, 19.32], [1.42, 8.67, 19.65], [-1.42, 0.97, 19.65], [-1.42, 4.82, 20.36], [-4.26, 4.82, 20.36], [-5.68, 6.41, 20.69], [2.84, 8.84, 20.72], [-2.84, 2.79, 21.32], [0.0, 10.44, 21.47], [-4.2, 3.85, 22.03], [-1.48, 3.85, 22.03], [2.84, 7.7, 22.03], [-5.67, 4.94, 22.61], [-2.85, 4.89, 22.72], [-2.84, 6.53, 23.33], [-0.06, 8.98, 23.41], [1.41, 10.47, 23.61], [-1.45, 2.95, 23.78], [-1.43, 6.65, 24.44], [-4.27, 6.74, 24.38], [-5.68, 5.05, 24.78], [-2.94, 2.79, 24.78], [2.83, 8.93, 25.61], [-0.02, 8.8, 25.6], [4.2, 7.73, 25.91], [1.44, 7.7, 26.03], [-3.58, 4.13, 25.74], [-5.7, 6.71, 26.72], [-2.84, 6.74, 26.8], [-2.69, 4.98, 26.95], [-1.1, 4.24, 26.66], [-2.76, 4.73, 28.69], [-5.29, 5.04, 28.38], [0.76, 7.27, 40.67], [-0.2, 6.0, 39.77], [-1.16, 4.73, 38.73], [-1.15, 4.73, 36.77], [-1.15, 4.73, 34.76], [0.73, 7.31, 33.77], [-0.24, 6.05, 32.8], [-0.28, 6.08, 30.75], [0.47, 4.58, 40.67], [-0.48, 3.3, 39.77], [-1.44, 2.04, 38.73], [-1.44, 2.04, 36.77], [-1.44, 2.03, 34.76], [0.43, 4.6, 33.76], [-0.52, 3.32, 32.79], [-0.5, 3.31, 30.64], [-2.08, 3.42, 40.67], [-3.04, 2.15, 39.77], [1.68, 8.58, 38.73], [1.69, 8.58, 36.77], [1.7, 8.57, 34.76], [-2.11, 3.46, 33.76], [-3.06, 2.2, 32.77], [-3.04, 2.15, 30.71], [3.31, 8.42, 40.67], [2.36, 7.15, 39.77], [1.4, 5.88, 38.73], [1.4, 5.88, 36.77], [1.41, 5.87, 34.75], [3.29, 8.46, 33.76], [2.32, 7.19, 32.78], [2.28, 7.24, 30.71], [3.03, 5.73, 40.67], [2.07, 4.46, 39.77], [1.11, 3.19, 38.73], [1.12, 3.19, 36.77], [1.13, 3.19, 34.76], [2.99, 5.76, 33.75], [2.03, 4.49, 32.71], [1.99, 4.49, 30.68], [-8.61, 10.73, 40.67], [-9.56, 9.46, 39.77], [-10.53, 8.19, 38.73], [-10.52, 8.19, 36.77], [-10.52, 8.18, 34.77], [-8.64, 10.77, 33.75], [-9.6, 9.5, 32.79], [-9.56, 9.5, 30.71], [0.19, 1.88, 40.67], [-0.76, 0.61, 39.77], [3.95, 7.04, 38.73], [3.96, 7.04, 36.77], [3.95, 7.03, 34.75], [0.16, 1.92, 33.77], [-0.8, 0.65, 32.79], [-0.78, 0.59, 30.64], [-5.77, 14.58, 40.67], [-6.73, 13.31, 39.77], [-7.69, 12.04, 38.73], [-7.68, 12.04, 36.77], [-7.67, 12.04, 34.75], [-5.8, 14.62, 33.77], [-6.78, 13.35, 32.74], [-6.92, 13.24, 30.75], [-6.05, 11.89, 40.67], [-7.01, 10.61, 39.77], [-7.97, 9.35, 38.73], [-7.96, 9.35, 36.77], [-7.95, 9.36, 34.76], [-6.08, 11.92, 33.73], [-7.04, 10.66, 32.76], [-6.98, 10.57, 30.71], [-6.34, 9.19, 40.67], [-7.29, 7.92, 39.77], [-8.26, 6.65, 38.73], [-8.25, 6.65, 36.77], [-8.25, 6.63, 34.76], [-6.36, 9.23, 33.75], [-7.32, 7.95, 32.79], [-7.24, 7.98, 30.7], [-8.89, 8.04, 40.67], [-9.85, 6.77, 39.77], [-5.13, 13.2, 38.73], [-5.13, 13.19, 36.77], [-5.12, 13.18, 34.75], [-8.91, 8.07, 33.78], [-9.87, 6.82, 32.84], [-9.72, 6.87, 30.81], [-3.5, 13.04, 40.67], [-4.45, 11.77, 39.77], [-5.42, 10.5, 38.73], [-5.41, 10.5, 36.77], [-5.4, 10.51, 34.74], [-3.52, 13.07, 33.75], [-4.49, 11.81, 32.67], [-4.45, 11.94, 30.59], [-3.78, 10.35, 40.67], [-4.74, 9.08, 39.77], [-5.7, 7.81, 38.73], [-5.69, 7.81, 36.77], [-5.69, 7.81, 34.76], [-3.81, 10.39, 33.73], [-4.76, 9.12, 32.76], [-4.75, 9.1, 30.69], [-4.07, 7.65, 40.67], [-5.02, 6.38, 39.77], [-5.98, 5.12, 38.73], [-5.98, 5.11, 36.77], [-5.97, 5.11, 34.77], [-4.1, 7.69, 33.77], [-5.05, 6.44, 32.8], [-5.06, 6.37, 30.61], [-6.62, 6.5, 40.67], [-7.58, 5.23, 39.77], [-2.86, 11.66, 38.73], [-2.86, 11.65, 36.77], [-2.86, 11.65, 34.75], [-6.64, 6.54, 33.77], [-7.59, 5.27, 32.74], [-7.55, 5.2, 30.7], [-1.23, 11.5, 40.67], [-2.18, 10.23, 39.77], [-3.15, 8.96, 38.73], [-3.14, 8.96, 36.77], [-3.13, 8.98, 34.75], [-1.25, 11.54, 33.77], [-2.21, 10.28, 32.77], [-2.21, 10.2, 30.7], [-1.51, 8.81, 40.67], [-2.47, 7.54, 39.77], [-3.43, 6.27, 38.73], [-3.42, 6.27, 36.77], [-3.42, 6.27, 34.76], [-1.54, 8.85, 33.76], [-2.51, 7.57, 32.78], [-2.54, 7.6, 30.69], [-1.8, 6.11, 40.67], [-2.75, 4.84, 39.77], [-3.71, 3.58, 38.73], [-3.71, 3.57, 36.77], [-3.7, 3.58, 34.76], [-1.83, 6.15, 33.76], [-2.79, 4.89, 32.73], [-2.78, 4.85, 30.69], [-4.35, 4.96, 40.67], [-5.31, 3.69, 39.77], [-0.59, 10.12, 38.73], [-0.58, 10.12, 36.77], [-0.58, 10.11, 34.76], [-4.39, 5.01, 33.77], [-5.34, 3.73, 32.82], [-5.29, 3.64, 30.67], [1.04, 9.96, 40.67], [0.09, 8.69, 39.77], [-0.88, 7.42, 38.73], [-0.87, 7.42, 36.77], [-0.87, 7.42, 34.76], [1.02, 10.0, 33.77], [0.06, 8.73, 32.78], [0.05, 8.75, 30.72]], "largest_force_eV_per_A": 0.049}, "notes_on_the_results": {"warnings": ["The joined cell has rearranged, moving an atom of O in Bi₂Al₄O₉ by 1.9 Å, and another search could end elsewhere."]}, "run_times": ["structure search with the learned potential PET-MAD and D3 (385 atoms): 1,511 s on 16 vCPUs (AMD EPYC).", "r²SCAN+rVV10 potentials and edges of a bulk crystal in our DFT code (30 atoms): 7 s on 16 vCPUs (AMD EPYC).", "HSE06 band edges of a bulk crystal in our DFT code (30 atoms): 16 s on 60 vCPUs (AMD EPYC).", "r²SCAN+rVV10 relaxation of a slab in our DFT code, 8 runs (160 to 385 atoms): 405 to 3,965 s each on 16 vCPUs (Intel Xeon).", "r²SCAN+rVV10 single point of a slab in our DFT code, 2 runs (385 atoms): 447 to 630 s each on 60 vCPUs (AMD EPYC).", "r²SCAN+rVV10 single point of a slab in our DFT code, 3 runs (160 to 225 atoms): 312 to 489 s each on 16 vCPUs (Intel Xeon)."]}